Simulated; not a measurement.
{"formula": "Zr2S3", "space_group": "R-3", "property": "orbital make-up of the electronic states", "method": {"name": "r²SCAN, with Löwdin's projections of the states", "program": "our DFT code", "known_error": "In our tests on 61 crystals, our DFT code and VASP agreed within 0.05 eV on a centre and 1 point on a share nine times in ten, but another choice of orbitals often changes a share by 10 to 60% of itself, and typically moves a centre by 0.1 eV, or by 0.3 for an early metal's d and 0.7 for a metal's p."}, "notes": ["Our DFT code projects the states on free atoms' orbitals, made orthogonal by Löwdin's method, and our own script averages over energy, so counts and shares are approximate.", "A shell's centre is the mean energy of the middle 80% of its filled states, over all its element's atoms, and its marks are the means around their 10% and 90% points. Its count includes its share of the bonds, so a formally empty shell has one too.", "Energies are from the Fermi level, and states are counted down to −17 eV. A shell may have gaps between its marks, so its centre is a mean and needn't be a level. Weight in a distant band can pull a mark far out, and the centre too.", "Densities of states are of both spins, and are converged to about 5%, except beside narrow peaks and in dips. Those at the Fermi level are averaged over about 0.1 eV, so beside a steep edge they take in its tail.", "The rest of the states lies in shells that aren't named, such as most elements' outer s, or in no orbital, as between the atoms. Most metals' empty p shells aren't projected on, so their neighbours' counts and shares take in part of that weight."], "structure": {"cell": {"a": 6.273, "c": 18.573}, "sites": [["Zr", "3a", 0, 0, 0], ["Zr", "3b", 0, 0, 0.5], ["Zr", "6c", 0, 0, 0.1685], ["S", "18f", 0.0019, 0.3376, 0.2504]], "relaxed_in": "r²SCAN", "starting_structure": "a guess, made by putting other elements into another crystal's structure, and relaxing or resizing it with learned potentials"}, "values": {"filled_shells": {"Zr 4d": {"electrons_per_atom": 2.9, "centre_eV": null, "lower_mark_eV": null, "upper_mark_eV": -0.3}, "S 3p": {"electrons_per_atom": 4.6, "centre_eV": -4.4, "lower_mark_eV": -5.9, "upper_mark_eV": -2.9}}, "states_at_the_fermi_level_per_eV_per_atom": 0.4, "mean_states_per_eV_per_atom_in_ranges_from_the_fermi_level": {"−1.5 to 0 eV": 0.27, "−0.3 to 0 eV": 0.42, "0 to 0.3 eV": 0.43, "0 to 1.5 eV": 0.7}, "shares_at_the_fermi_level_percent": {"Zr 4d": 81, "S 3p": 13, "the rest": 6}, "states_at_the_fermi_level_per_eV_per_atom_of_its_element": {"Zr 4d": 0.81, "S 3p": 0.084}}, "ground_state": {"method": "r²SCAN", "program": "our DFT code", "energy_above_hull_meV_per_atom": 46, "magnetic_order": "none"}, "notes_on_the_results": {"notes": ["Part of Zr 4d lies far down, among the s bands, which pull its lower mark down to −10.1 eV, and can pull its centre too, which comes out at −3.82 eV, so neither is given as a value.", "Within 1.5 eV of the Fermi level the density of states, per eV and atom and averaged over about 0.1 eV, is highest (0.97) at +0.75 eV. Unaveraged, it is under 0.002, as in a gap or a very light band, from about −2.07 to −1.27 eV.", "The remaining notes are on the crystal's structure and ground state.", "The crystal lies 46 meV per atom above another structure of this formula, one built by analogy with a form of Zr₂Se₃, in space group C2/m."]}, "run_times": {"this_property": ["Our DFT code, r²SCAN single point with density of states (10 atoms, 7×7×7 k-mesh, 13×13×13 k-mesh for the density of states): 23 s on 16 vCPUs (AMD EPYC)."]}}